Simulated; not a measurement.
{"material": "I-42d CuBSe₂(101) on Pbcm TlF(100)", "family": "junctions of semiconductors and insulators", "design": {"substrate": "TlF", "film": "CuBSe2", "fit": 1}, "method": "One abrupt interface between two stoichiometric slabs in vacuum, at 0 K, with the film strained to the substrate. Indices are on the axes of each space group's standard setting. Each crystal was relaxed beforehand in r²SCAN+rVV10 in VASP. The learned potential PET-MAD ranked its faces and endings, and with D3 chose the arrangement, and but for magnetic metals and some other magnets set the film's thinning and inner displacements and each slab's far face, which DFT holds as they are. r²SCAN+rVV10 in our DFT code (PAW, 480 eV, dipole correction) relaxed up to 6 Å on each side of the interface, and the same atoms of each slab alone, for up to three pairs of endings. The values are those of the pair with the highest work of separation less the cost of its two cuts, which is the potential's less what the bare slabs gain in DFT. Band edges are those of the unstrained bulk crystals in HSE06, plus any spin–orbit shift from r²SCAN in VASP, lined up by the atoms' potentials in each slab's middle, and followed to the interface along any field there.", "check_against_measurements": {"summary": "The valence offsets were compared with published measurements on 103 pairs, whatever face was measured, and the conduction offsets on 40, many of them derived from measured gaps. They were 0.91 and 0.93 eV off (root mean square). Half of the valence offsets were within 0.38 eV, but 19 missed by over 1 eV, and the worst by 3.9 eV. Sorted afterwards, those with a face that is said to be made neutral by a partly filled plane, or with a warning of a field, did no better than predicting no change, and those with a gap of over 6 eV were about 1.2 eV off. The work and the dipole are unchecked. About a fifth of the library was added after this comparison: most of its magnets, ordered alloys and semimetals, every crystal of over 24 atoms, and those with Pr, Nd or a noble gas.", "properties": {"valence offset": {"bar": "missed, with a mean error in a change of 0.92 eV, against a bar of 0.35 and 1.76 for predicting no change", "least_change_taken_as_resolved": "0.95 eV"}, "conduction offset": {"bar": "missed, with a mean error in a change of 0.70 eV, against a bar of 0.35 and 1.42 for predicting no change", "least_change_taken_as_resolved": "0.95 eV"}}}, "known_limit": "Our DFT code often warns that a k-mesh, which is shifted off Γ, lacks the crystal's symmetry. For 107 bulk crystals with that warning, the HSE06 gaps were within 0.1 eV of VASP's. Its effect on the slabs is untested.", "warnings": ["Nothing tests how far the two crystals would react in time, or whether this interface could be grown. Other faces, endings or oxygen contents can give very different values."], "substrate": {"formula": "TlF", "space_group": "Pbcm", "lattice_lengths_A": [6.046, 5.356, 5.044], "face": "(100)", "cells_in_the_ending": 1, "outer_planes_before_relaxing": "Tl₂, F₂ at 0.8 Å, F₂ at 2.4 Å", "on_the_relaxed_bare_face": "each element's outermost atom lies at a depth of 0.0 Å for Tl and 0.8 Å for F", "hse06_gap_eV": 3.49, "r2scan_rvv10_gap_without_spin_orbit_coupling_eV": 3.12, "spin_orbit_coupling_included": true, "bare_ionisation_energy_eV": 6.1, "bare_electron_affinity_eV": 2.6}, "film": {"formula": "CuBSe2", "space_group": "I-42d", "lattice_lengths_A": [5.273, 5.273, 9.643], "face": "(101)", "cells_in_the_ending": 1, "outer_planes_before_relaxing": "Cu, Se at 0.6 Å, Cu at 1.2 Å, Se at 1.9 Å", "on_the_relaxed_bare_face": "each element's outermost atom lies at a depth of 0.0 Å for Se, 0.2 Å for Cu and 2.0 Å for B", "note": "The lattice lengths are the unstrained crystal's, and the bare levels the strained film's.", "hse06_gap_eV": 2.34, "r2scan_rvv10_gap_without_spin_orbit_coupling_eV": 1.66, "spin_orbit_coupling_included": true, "bare_ionisation_energy_eV": 5.14, "bare_electron_affinity_eV": 2.79}, "fit": "2 cells of CuBSe₂(101) on 2 of TlF(100), with [010] along [001], in 54.0 Å² and 112 atoms; the film is strained by −2.5% and −4.3% in the plane and +3.0% along its normal", "values": {"valence_offset_eV": 1.45, "conduction_offset_eV": 0.3, "work_of_separation_J_per_m2": 0.38, "shortest_distance_across_A": 2.64, "interface_dipole_eV": 0.49, "alignment": "staggered (type II), with the lower conduction edge in TlF and the higher valence edge in CuBSe₂"}, "standard_errors": {}, "definitions": {"valence_offset_eV": "The film's valence edge less the substrate's.", "conduction_offset_eV": "The film's conduction edge less the substrate's.", "work_of_separation_J_per_m2": "The energy to part the interface into two relaxed slabs, with the film still strained.", "shortest_distance_across_A": "The shortest distance between an atom of the substrate and one of the film.", "interface_dipole_eV": "How far joining raises the film's levels against the substrate's, from where a common vacuum level puts them."}, "search": ["the learned potential PET-MAD, with D3's dispersion, relaxed 32 placings of 2 pairs of endings, and has a work of separation of 0.38 J/m² for this one", "TlF ends, before relaxing and in one cell of its face, in Tl₂, F₂ at 0.8 Å, F₂ at 2.4 Å", "CuBSe₂ ends, before relaxing and in one cell of its face, in Cu, Se at 0.6 Å, Cu at 1.2 Å, Se at 1.9 Å"], "other_endings": ["in the same DFT with CuBSe₂ ending in Se, B at 0.4 Å, Se at 0.9 Å, B at 1.5 Å, which ranks 0.15 J/m² behind: valence offset +0.40 eV, conduction offset −0.75 eV, dipole −0.09 eV and work of separation 0.23 J/m², with a bare ionisation energy of 5.61 eV for CuBSe₂ and Se–Tl nearest across (its joined cell's furthest atom, of B, moved 0.72 Å)"], "bonding": "shortest distance across 2.64 Å (Cu–Tl, the film's atom first); contacts within 1.17 times their covalent radii and 0.7 Å of both atoms' shortest: Cu–Tl 3.7 per nm² at 2.64–3.01 Å", "structure": {"cell_A": [[5.044, 0.0, 0.0], [0.0, 10.711, 0.0], [0.0, 0.0, 50.4]], "symbols": "Tl Tl F F F F Tl Tl Tl Tl F F F F Tl Tl Tl Tl F F F F Tl Tl Tl Tl F F F F Tl Tl Tl Tl F F F F Tl Tl Tl Tl F F F F Tl Tl Se B Se B Se Cu Se Cu Se B Se B Se Cu Se Cu Se B Se B Se Cu Se Cu Se B Se B Se Cu Se Cu Se B Se B Se Cu Se Cu Se B Se B Se Cu Se Cu Se B Se B Se Cu Se Cu Se B Se B Se Cu Se Cu", "substrate_atoms": 48, "positions_from_the_learned_potential_A": [[1.26, 2.63, 7.39], [3.78, 0.07, 7.38], [1.27, 5.04, 8.15], [3.79, 3.02, 8.15], [3.78, 0.34, 9.81], [1.26, 2.35, 9.81], [3.78, 2.74, 10.56], [1.26, 5.29, 10.56], [1.26, 2.61, 13.48], [3.78, 0.07, 13.48], [1.26, 5.02, 14.23], [3.78, 3.01, 14.23], [3.78, 0.34, 15.9], [1.26, 2.34, 15.9], [3.78, 2.75, 16.65], [1.26, 5.29, 16.65], [1.3, 2.65, 19.68], [3.74, 0.16, 19.51], [1.36, 5.06, 20.39], [3.83, 3.09, 20.41], [3.63, 0.45, 21.95], [1.31, 2.36, 22.11], [3.86, 2.82, 22.88], [1.37, 5.35, 22.76], [1.26, 7.98, 7.39], [3.78, 5.42, 7.38], [1.27, 10.39, 8.15], [3.79, 8.37, 8.15], [3.78, 5.69, 9.81], [1.26, 7.7, 9.81], [3.78, 8.1, 10.56], [1.26, 10.65, 10.56], [1.26, 7.96, 13.48], [3.78, 5.43, 13.48], [1.26, 10.37, 14.23], [3.78, 8.37, 14.23], [3.78, 5.69, 15.9], [1.26, 7.7, 15.9], [3.78, 8.1, 16.65], [1.26, 10.64, 16.65], [1.25, 7.95, 19.51], [3.84, 5.44, 19.62], [1.22, 10.4, 20.13], [3.78, 8.46, 20.2], [3.98, 5.76, 22.03], [1.25, 7.68, 21.95], [3.71, 8.25, 22.66], [1.11, 10.57, 22.56], [1.33, 7.77, 43.02], [0.38, 6.29, 42.15], [1.21, 4.52, 42.3], [2.63, 8.32, 41.54], [3.82, 6.66, 41.1], [2.49, 4.89, 40.33], [4.12, 3.31, 39.75], [0.09, 6.97, 39.18], [1.35, 5.2, 38.31], [0.08, 3.65, 37.97], [3.68, 7.35, 37.37], [2.61, 5.71, 36.77], [3.88, 4.16, 36.42], [0.04, 7.79, 35.54], [1.59, 6.12, 34.99], [0.05, 4.45, 34.43], [3.88, 8.08, 33.55], [2.61, 6.52, 33.21], [3.68, 4.89, 32.6], [2.61, 3.25, 32.0], [1.36, 7.05, 31.65], [0.04, 5.32, 30.77], [1.58, 3.63, 30.22], [2.59, 7.29, 29.69], [3.85, 5.54, 28.8], [2.62, 3.97, 28.44], [1.16, 7.66, 27.86], [0.05, 6.03, 27.25], [1.32, 4.44, 26.9], [2.77, 7.8, 26.19], [4.5, 6.49, 25.34], [2.57, 5.34, 25.21], [3.85, 2.41, 43.02], [2.9, 0.94, 42.15], [3.73, 9.88, 42.3], [0.11, 2.97, 41.54], [1.29, 1.31, 41.1], [5.01, 10.25, 40.33], [1.6, 8.67, 39.75], [2.61, 1.61, 39.18], [3.87, 10.56, 38.31], [2.61, 9.0, 37.97], [1.16, 2.0, 37.37], [0.09, 0.36, 36.77], [1.36, 9.51, 36.42], [2.56, 2.43, 35.54], [4.11, 0.77, 34.99], [2.57, 9.81, 34.43], [1.36, 2.72, 33.55], [0.09, 1.17, 33.21], [1.16, 10.24, 32.6], [0.09, 8.6, 32.0], [3.88, 1.69, 31.65], [2.56, 10.68, 30.77], [4.1, 8.98, 30.21], [0.1, 1.91, 29.71], [1.35, 0.17, 28.78], [0.09, 9.32, 28.43], [3.71, 2.32, 27.9], [2.61, 0.71, 27.25], [3.85, 9.8, 26.86], [0.21, 2.48, 26.14], [2.05, 1.27, 25.36], [0.18, 0.05, 25.32]], "relaxed_positions_A": [[1.26, 2.63, 7.39], [3.78, 0.07, 7.38], [1.27, 5.04, 8.15], [3.79, 3.02, 8.15], [3.78, 0.34, 9.81], [1.26, 2.35, 9.81], [3.78, 2.74, 10.56], [1.26, 5.29, 10.56], [1.26, 2.61, 13.48], [3.78, 0.07, 13.48], [1.26, 5.02, 14.23], [3.78, 3.01, 14.23], [3.78, 0.34, 15.9], [1.26, 2.34, 15.9], [3.78, 2.75, 16.65], [1.26, 5.29, 16.65], [1.31, 2.64, 19.64], [3.76, 0.15, 19.47], [1.38, 5.04, 20.43], [3.84, 3.08, 20.38], [3.64, 0.44, 21.9], [1.32, 2.34, 22.05], [3.87, 2.79, 22.84], [1.37, 5.35, 22.74], [1.26, 7.98, 7.39], [3.78, 5.42, 7.38], [1.27, 10.39, 8.15], [3.79, 8.37, 8.15], [3.78, 5.69, 9.81], [1.26, 7.7, 9.81], [3.78, 8.1, 10.56], [1.26, 10.65, 10.56], [1.26, 7.96, 13.48], [3.78, 5.43, 13.48], [1.26, 10.37, 14.23], [3.78, 8.37, 14.23], [3.78, 5.69, 15.9], [1.26, 7.7, 15.9], [3.78, 8.1, 16.65], [1.26, 10.64, 16.65], [1.26, 7.94, 19.47], [3.86, 5.43, 19.6], [1.24, 10.38, 20.1], [3.78, 8.45, 20.2], [4.03, 5.75, 22.0], [1.27, 7.63, 21.9], [3.73, 8.22, 22.64], [1.14, 10.57, 22.52], [1.33, 7.74, 43.04], [0.38, 6.26, 42.17], [1.21, 4.49, 42.32], [2.63, 8.29, 41.56], [3.82, 6.63, 41.13], [2.49, 4.86, 40.36], [4.12, 3.28, 39.77], [0.09, 6.93, 39.21], [1.35, 5.17, 38.34], [0.09, 3.62, 37.99], [3.68, 7.32, 37.39], [2.61, 5.68, 36.79], [3.88, 4.13, 36.44], [0.04, 7.76, 35.57], [1.59, 6.09, 35.01], [0.05, 4.42, 34.46], [3.88, 8.05, 33.58], [2.61, 6.49, 33.23], [3.68, 4.86, 32.63], [2.61, 3.22, 32.03], [1.36, 7.02, 31.68], [0.04, 5.29, 30.8], [1.58, 3.61, 30.25], [2.57, 7.29, 29.7], [3.86, 5.54, 28.84], [2.62, 3.98, 28.47], [1.14, 7.67, 27.88], [0.02, 6.04, 27.28], [1.32, 4.47, 26.93], [2.73, 7.83, 26.2], [4.44, 6.48, 25.38], [2.47, 5.39, 25.14], [3.86, 2.38, 43.04], [2.9, 0.91, 42.17], [3.73, 9.84, 42.32], [0.11, 2.94, 41.56], [1.3, 1.27, 41.13], [5.01, 10.22, 40.36], [1.6, 8.64, 39.77], [2.61, 1.58, 39.21], [3.88, 10.53, 38.34], [2.61, 8.97, 37.99], [1.16, 1.97, 37.39], [0.09, 0.33, 36.79], [1.36, 9.48, 36.44], [2.56, 2.4, 35.57], [4.11, 0.73, 35.01], [2.57, 9.78, 34.46], [1.36, 2.69, 33.58], [0.09, 1.13, 33.23], [1.16, 10.21, 32.63], [0.09, 8.57, 32.03], [3.88, 1.66, 31.68], [2.56, 10.65, 30.8], [4.1, 8.96, 30.24], [0.08, 1.92, 29.72], [1.35, 0.18, 28.82], [0.09, 9.33, 28.46], [3.71, 2.33, 27.91], [2.59, 0.72, 27.28], [3.83, 9.82, 26.91], [0.22, 2.5, 26.18], [2.04, 1.25, 25.38], [0.16, 0.04, 25.36]], "largest_force_eV_per_A": 0.025}, "notes_on_the_results": {"warnings": ["In the slab of CuBSe₂, the elements' potentials have shifted from the bulk's by amounts that differ by 0.29 eV, and their mean places its edges."]}, "run_times": ["structure search with the learned potential PET-MAD and D3 (112 atoms): 174 s on 16 vCPUs (AMD EPYC).", "r²SCAN+rVV10 potentials and edges of a bulk crystal in our DFT code, 2 runs (8 atoms): 4 to 9 s each on 16 vCPUs (AMD EPYC).", "HSE06 band edges of a bulk crystal in our DFT code, 2 runs (8 atoms): 8 to 15 s each on 16 vCPUs (AMD EPYC).", "r²SCAN+rVV10 relaxation of a slab in our DFT code, 5 runs (48 to 112 atoms): 36 to 672 s each on 16 vCPUs (AMD EPYC, Intel Xeon).", "r²SCAN+rVV10 single point of a slab in our DFT code, 5 runs (48 to 112 atoms): 37 to 360 s each on 16 vCPUs (Intel Xeon)."]}